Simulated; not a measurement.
{"formula": "CmI3", "space_group": "R-3", "property": "magnetic ground state among collinear orders", "method": {"name": "r²SCAN+rVV10", "program": "dft", "known_error": "On compounds of Ce, Yb and the actinides in our tests, it told rightly whether a magnet has a net moment or is an antiferromagnet in 29 of 41, and gave moments to 30 of 43 that have no magnetic order."}, "notes": ["The moments are spins alone, and a site's is that within a sphere whose radius is about 0.4 of its atom's shortest bond.", "The values with spin–orbit coupling rest on a further run, with no atom moved and the spins started along c. All the others leave it out.", "Nearly all the compounds of Cm from which the hull is built are copies of like elements' compounds, so a missing competing phase is likelier than usual.", "The gap of a halide in r²SCAN+rVV10 is typically 25 to 35% too narrow, by our tests.", "With spin–orbit coupling a gap in r²SCAN+rVV10 is usually too narrow, so it needn't be nearer the real one than the gap without."], "caution": "Some of these results are doubtful; see the notes after them.", "values": {"magnetic_order": "antiferromagnetic", "kind_of_order_is_decided_in_this_method": true, "net_moment_μB_per_formula_unit": 0.0, "site_moments_μB": {"Cm": [6.82, -6.82]}, "with_spin_orbit": {"sizes_of_spin_moments_μB": {"Cm": 6.66}}, "without_it_on_the_same_k_points": {"sizes_of_spin_moments_μB": {"Cm": 6.82}}, "list_of_orders": [{"order": "the ground state's order (spins opposed in all of the Cm–Cm pairs at 4.40 Å and all at 6.95 Å)", "energy_meV_per_magnetic_atom": -5.8}, {"order": "spins opposed in all of the Cm–Cm pairs at 4.40 Å and none at 6.95 Å", "energy_meV_per_magnetic_atom": -5.8}, {"order": "spins opposed in 2/3 of the Cm–Cm pairs at 4.40 Å and none at 6.95 Å", "energy_meV_per_magnetic_atom": -4.0}, {"order": "spins opposed in 2/3 of the Cm–Cm pairs at 4.40 Å and all at 6.95 Å", "energy_meV_per_magnetic_atom": -3.9}, {"order": "parallel spins", "energy_meV_per_magnetic_atom": 0}]}, "structure": {"cell": {"a": 7.626, "c": 20.905}, "sites": [["Cm", "6c", 0, 0, 0.1663], ["I", "18f", 0.001, 0.3415, 0.4148]], "relaxed_in": "r²SCAN+rVV10", "starting_structure": "a guess, made by putting other elements into another crystal's structure, with its cell estimated from like compounds, by learned potentials and a fit to DFT's volumes"}, "ground_state": {"method": "r²SCAN+rVV10", "program": "dft", "energy_above_hull_meV_per_atom": 11}, "notes_on_the_results": {"notes": ["By their coarse meshes of k-points, the list's energies can be several meV off.", "The crystal lies 11 meV per atom above another structure of this formula, one built by analogy with a form of CeI₃, in space group Cmcm.", "Spins are opposed in all of the Cm–Cm pairs at 4.40 Å. The spins form alternating (101) layers, 2.1 to 4.2 Å apart.", "This is the lowest state found from eight collinear starts. The list's distances and energies, per Cm, are from rougher runs with fewer k-points, on the structure relaxed from parallel spins. With the two compared states relaxed and with the full k-points, this state lies 5.8 meV per Cm below parallel spins. The list leaves out further states, from −2.1 up."]}}